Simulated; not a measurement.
{"reaction": "CoCp2 + C6H5OH → Co(OC6H5)Cp + CpH", "site": "C6H5OH stands for a phenolic hydroxyl. The surface is an oxidised carbon mask, or a resist.", "what": "Exchange. It breaks Co–C and H–O, and makes Co–O and H–C.", "abbreviations": {"CpH": "cyclopentadiene, C5H6", "Cp": "cyclopentadienyl, C5H5"}, "about": "In area-selective deposition, unwanted growth often starts at a few sites or flaws of the surface that should stay bare. This is one first reaction at such a site, of a precursor, a fragment of one, an inhibitor, a co-reactant or a by-product. The second reactant is a small molecule that stands for one site of a surface, and its other groups only cap the bonds that would go on into the solid. It's free in the gas, so it lacks the solid's stiffness, crowding and neighbouring sites, and a cap that bends round and binds can set a value or a trend. Each molecule is taken as a monomer, though some dimerise, as many of Al's do. The entropies and rates are those of two free molecules, so they don't give a chance of sticking to a surface. The reaction was listed by rule, so the same pair may react faster in another way, and its molecules may never have been made. A complex may be held by a cap, and needn't be the lowest. Formulas show which atoms were joined at the start, and no multiple bonds.", "method": {"program": "PySCF 2.15.1, in Gaussian basis sets with density fitting. Elements beyond Kr have scalar-relativistic core potentials, and lighter ones no relativity.", "search": "The learned potential OrbMol-v2 searched each molecule's shapes, conformers and spins. It sought the path from random guesses with the bonds half made, and by drawing the free molecules together, and followed each saddle down on both sides. Isomers of one complex are taken to interconvert freely.", "structures": "The lowest few forms of each molecule and the lowest path's saddles were relaxed in ωB97X-D3(BJ), in def2-TZVP with def2-SVP on C and H. So were that path's intermediates, and the reactants' complex and the deepest one where the potential binds them by over 34 kJ/mol, in one whole spin. That functional also gave the harmonic vibrations (by finite differences), the dipoles, the Mayer bond orders and the Hirshfeld charges, whose free atoms are spherical, spin-restricted Hartree–Fock ones.", "energies": "Single points on those structures in def2-TZVPD, with no counterpoise correction. ωB97M-V is the main method, and each molecule has the spin that is lowest in it. Open shells are unrestricted, and so is a singlet saddle, pair's complex or molecule with a partly filled d shell, where ωB97X-D3(BJ) finds that lower. Those states were tested for stability only in that functional, from which the others start. The d⁰ molecules of Cr, Ru and Os were tested too, unless a doubt says otherwise, but are taken as open shells only where all four functionals prefer that by 8 kJ/mol or more, since exact exchange favours it. Other singlet molecules are restricted and untested. r²SCAN has no exact exchange, and usually puts barriers too low. Spin–orbit coupling is left out, but for the levels of free O, OH and halogen atoms, which are from separate first-order PBE0 runs in our DFT code.", "thermal_terms": "Ideal gases at 1 bar, of rigid rotors with unscaled harmonic vibrations, each in one conformer. The entropy of modes under about 100 cm⁻¹ is damped by Grimme's formula. All the methods share these terms.", "rates": "Transition-state theory from the free reactants over each saddle, with Eckart's tunnelling. That is in series with their meeting, as hard spheres 5 Å across, and with the products' parting, by detailed balance with such a meeting (or for a single product, with its falling apart at kT/h). They're forward rates, in the limit of high pressure, with any complex in a steady state. An error of 10 kJ/mol changes one eightfold at 300 °C. The shared entropies' error can be tenfold too, and isn't in the spread."}, "known_errors": ["Against measurements on small molecules, ωB97M-V missed three of our five marks. Its reaction enthalpies are off by 7 kJ/mol on average (8%) in 27 cases with no transition metal, which passed, and by 20 (24%) in 14 with one, which missed. Its 16 rates of abstraction are off threefold on average, which passed. Its 12 other rates are off twentyfold, and their changes between like cases by 106%, which missed. The worst are its only two of transition metals: Ti(NMe2)4 with NH3 is ten million times too slow, for no known reason, and Fe(CO)4 with H2, which changes spin, 20,000 times too fast. Its 20 activation energies are off by 7 kJ/mol (42%), which missed. In that order CCSD(T), which lacks that Ti case, is off by 6%, 16%, elevenfold, eightfold and 21%. Four more cases have no calculated rate. Nearly all the rates are of silanes and germanes, and none is of Mo, W, Ru, Rh or Ir, nor of an exchange between centres, a silylation, an addition to an oxo or a transfer of O.", "In 47 random cases with a rate, most of them small, a separate search from other random starts gave one over ten times higher in 1 (2%), by 300,000 times, and over ten times lower in 2.", "DFT refines only the potential's lowest saddle for a stage, unless that fails. ", "No site's model was checked against a measurement on a surface. So a small difference between two sites may be chance."], "molecules": {"CoCp2": {"spin": "doublet", "other_spins_over_it_kJ_mol": {"quartet": {"ωB97M-V": 6.2, "PW6B95-D3(BJ)": 14.9, "PBE0-D3(BJ)": 9.6, "r²SCAN-D4": 52.0}}, "reacting_bonds": ["Co–C 2.08 Å, order 0.49; summed over that group's 5 donor atoms, 2.18"], "charges_e": ["Co +0.12"], "dipole_D": 0.0, "symmetry_number": 10}, "C6H5OH": {"spin": "singlet", "reacting_bonds": ["H–O 0.96 Å, order 0.96"], "dipole_D": 1.35, "symmetry_number": 1}, "Co(OC6H5)Cp": {"spin": "quartet", "other_spins_over_it_kJ_mol": {"doublet": {"ωB97M-V": 32.2, "PW6B95-D3(BJ)": 24.9, "PBE0-D3(BJ)": 32.5, "r²SCAN-D4": -10.2}}, "reacting_bonds": ["Co–O 1.79 Å, order 0.86"], "charges_e": ["Co +0.40"], "dipole_D": 2.99, "symmetry_number": 1}, "CpH": {"spin": "singlet", "reacting_bonds": ["H–C 1.11 Å, order 0.92"], "dipole_D": 0.49, "symmetry_number": 2}}, "reaction_enthalpy_at_298_K_kJ_mol": {"ωB97M-V": 70.5, "PW6B95-D3(BJ)": 81.8, "PBE0-D3(BJ)": 70.2, "r²SCAN-D4": 110.0, "range": "39.8 kJ/mol, 48% of their mean size", "signs": "agree"}, "of_which_zero_point_kJ_mol": -2.8, "reaction_entropy_at_298_K_J_mol_K": 28.9, "ωB97M-V_reaction_free_energy_at_1_bar_kJ_mol": {"100 °C": 60.1, "200 °C": 58.0, "300 °C": 56.1, "400 °C": 54.3}, "paths": [{"whole_spin": "doublet", "tries": 184, "path": "The lowest found. A lower one may exist.", "stages": [{"saddle_between": "the reactants' complex and the products' complex, by descents on the potential, whose saddle is like this one", "imaginary_mode_cm-1": "1146i", "enthalpy_over_the_free_reactants_at_298_K_kJ_mol": {"ωB97M-V": 86.4, "PW6B95-D3(BJ)": 94.6, "PBE0-D3(BJ)": 77.3, "r²SCAN-D4": 72.5, "range": "22.1 kJ/mol, 27% of their mean size", "signs": "agree"}, "of_which_zero_point_kJ_mol": -6.9, "entropy_at_298_K_J_mol_K": -177.7, "parting": ["Co–C 2.17 Å, order 0.43; summed over that group's 5 donor atoms, 0.89", "H–O 1.29 Å, order 0.33"], "forming": ["Co–O 1.90 Å, order 0.50", "H–C 1.33 Å, order 0.53"], "charge_on_the_first_reactants_atoms_e": 0.08, "spin_on_them": 0.99, "structure_Å": "Co 0.00 0.00 0.00; C 0.43 2.43 0.49; H 0.48 2.92 -0.48; C 1.52 2.34 1.44; H 2.39 3.00 1.42; C 0.95 1.76 2.65; H 1.51 1.55 3.57; C -0.34 1.37 2.39; H -1.01 0.83 3.07; C -0.68 1.78 1.04; H -1.70 1.83 0.64; C -1.04 -1.86 -0.01; H -1.08 -2.53 0.84; C 0.00 -1.80 -0.99; H 0.88 -2.44 -1.02; C -0.32 -0.78 -1.95; H 0.28 -0.51 -2.82; C -1.49 -0.14 -1.50; H -1.96 0.73 -1.96; C -1.93 -0.79 -0.29; H -2.80 -0.51 0.29; O 1.87 0.03 0.38; H 1.93 1.18 0.96; C 2.47 -1.03 0.98; C 1.91 -1.65 2.10; H 0.97 -1.26 2.50; C 2.55 -2.74 2.70; H 2.10 -3.21 3.57; C 3.75 -3.22 2.18; H 4.25 -4.07 2.65; C 4.32 -2.60 1.06; H 5.26 -2.97 0.65; C 3.68 -1.51 0.46; H 4.10 -1.02 -0.42"}], "lowest_complexes_found": [{"what": "the products' complex", "enthalpy_over_the_free_reactants_at_298_K_kJ_mol": {"ωB97M-V": 30.2, "PW6B95-D3(BJ)": 40.5, "PBE0-D3(BJ)": 28.7, "r²SCAN-D4": 11.7, "range": "28.8 kJ/mol, 104% of their mean size", "signs": "agree"}, "entropy_at_298_K_J_mol_K": -173.8, "parting": ["Co–C 2.11 Å, order 0.54; summed over that group's 5 donor atoms, 1.08", "H–O 4.51 Å, order 0.00"], "forming": ["Co–O 1.82 Å, order 0.82", "H–C 1.10 Å, order 0.92"], "charge_on_the_first_reactants_atoms_e": 0.27, "spin_on_them": 0.94}]}, {"whole_spin": "quartet", "tries": 184, "path": "The lowest found. A lower one may exist.", "stages": [{"saddle_between": "the reactants' complex and the products' complex, by descents on the potential, whose saddle is like this one", "imaginary_mode_cm-1": "1126i", "enthalpy_over_the_free_reactants_at_298_K_kJ_mol": {"ωB97M-V": 55.3, "PW6B95-D3(BJ)": 67.8, "PBE0-D3(BJ)": 45.3, "r²SCAN-D4": 80.0, "range": "34.7 kJ/mol, 56% of their mean size", "signs": "agree"}, "of_which_zero_point_kJ_mol": -11.5, "entropy_at_298_K_J_mol_K": -153.3, "parting": ["Co–C 2.31 Å, order 0.33; summed over that group's 5 donor atoms, 0.78", "H–O 1.30 Å, order 0.32"], "forming": ["Co–O 1.96 Å, order 0.48", "H–C 1.32 Å, order 0.54"], "charge_on_the_first_reactants_atoms_e": 0.12, "spin_on_them": 2.92, "structure_Å": "Co 0.00 0.00 0.00; C -1.92 -0.72 0.87; H -2.06 -1.76 1.18; C -2.17 -0.20 -0.44; H -2.53 -0.77 -1.30; C -1.87 1.19 -0.42; H -1.95 1.88 -1.26; C -1.45 1.53 0.90; H -1.13 2.51 1.24; C -1.49 0.35 1.70; H -1.20 0.27 2.74; C 0.74 -0.67 -2.09; H -0.09 -0.29 -2.70; C 1.99 -0.09 -1.95; H 2.29 0.88 -2.36; C 2.81 -0.94 -1.12; H 3.90 -0.91 -1.10; C 2.02 -2.14 -0.87; H 2.36 -3.00 -0.29; C 0.76 -1.96 -1.40; H -0.07 -2.66 -1.35; O 1.72 0.26 0.90; H 2.45 -0.34 0.00; C 1.92 -0.10 2.20; C 1.48 -1.33 2.68; H 0.95 -2.01 2.00; C 1.70 -1.69 4.01; H 1.35 -2.66 4.38; C 2.36 -0.81 4.87; H 2.53 -1.09 5.92; C 2.81 0.42 4.39; H 3.33 1.11 5.06; C 2.59 0.78 3.06; H 2.93 1.74 2.67"}]}], "rates": {"whole_spin": "quartet", "°C": [100, 200, 300, 400], "log10_rate_constant_cm3_per_molecule_and_s": {"ωB97M-V": [-22.3, -20.7, -19.5, -18.8], "PW6B95-D3(BJ)": [-24.1, -22.0, -20.7, -19.7], "PBE0-D3(BJ)": [-20.9, -19.6, -18.6, -18.0], "r²SCAN-D4": [-25.8, -23.4, -21.8, -20.7], "range": [4.9, 3.8, 3.2, 2.7]}, "ωB97M-V_log10_chance_per_collision": [-12.8, -11.1, -10.1, -9.3], "ωB97M-V_limited_at_300_°C_by": "a saddle", "ωB97M-V_tunnelling_factor_at_the_highest_saddle": [1.0, 1.0, 1.0, 1.0]}, "doubts": ["Some of these results are doubtful; see the notes after them."], "notes_on_the_results": {"doubts": ["Co(OC6H5)Cp is lower as a doublet in r²SCAN-D4 (10 kJ/mol), but every method's values are for the quartet.", "On the potential the doublet saddle's descent towards the reactants stops in a strained form, about 61 kJ/mol over them. The way between the two wasn't sought, so the barrier may be higher.", "The rate is the quartet path's, which the reactants in their lowest spins can reach only by a change of spin. That crossing wasn't calculated, and can make it far slower.", "The doublet path, which the reactants enter with no crossing, gives a log10 rate constant of -23.4 at 300 °C in ωB97M-V, which is what would remain if they never crossed on the way in."]}, "run_times": ["search over shapes, conformers and spins, with the learned potential OrbMol-v2, 4 runs (11 to 23 atoms): 20 to 168 s each on 4 vCPUs (AMD EPYC, Intel Xeon).", "ωB97X-D3(BJ) relaxations and vibrations, and single points in four functionals, in PySCF, 2 runs (21 to 23 atoms): 5,357 to 12,561 s each on 8 vCPUs (AMD EPYC).", "ωB97X-D3(BJ) relaxations and vibrations, and single points in four functionals, in PySCF, 2 runs (11 to 13 atoms): 154 to 454 s each on 4 vCPUs (AMD EPYC, Intel Xeon).", "search for a reaction's path, with the learned potential OrbMol-v2, 4 runs (34 atoms): 1,657 to 2,392 s each on 16 vCPUs (AMD EPYC, Intel Xeon).", "ωB97X-D3(BJ) saddle search and vibrations, and single points in four functionals, in PySCF, 2 runs (34 atoms): 19,821 to 25,797 s each on 16 vCPUs (AMD EPYC, Intel Xeon).", "ωB97X-D3(BJ) relaxation of a complex, its vibrations, and single points in four functionals, in PySCF (34 atoms): 15,997 s on 16 vCPUs (AMD EPYC)."]}